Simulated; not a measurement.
{"series": "Clusters of 4 atoms on monolayer MoS₂", "what_changes": "the metal", "about": "These values are gathered from the members' own records, and the series may have further members that aren't given here. A pair of members is compared in the methods that have both. The methods disagree on it if two put it in opposite orders, each by more than any stated margin, and it's otherwise too close to tell if one is within that margin. Signs are counted likewise. A percentage is null where the mean size is within the margin. Agreement between methods doesn't show that they're right.", "quantities": [{"quantity": "heaped less flat, for the whole cluster (positive if flat is lower), in eV", "methods_and_checks": ["Slab DFT in our DFT code, on the lowest flat and heaped clusters that a search with learned potentials and DFT found. Each semilocal method relaxed those, and any hybrid's or VASP's values are single points. A positive binding is a gain. One that breaks or much stretches a bond of the slab counts as reacted, and is used only where no other was found, or where most clusters react. A cluster is heaped if an atom sits on top of others, or stands over 1.2 Å above one and clearly further from the slab, so an upright one counts. Any other is called flat, and can be tilted, puckered or even three-dimensional. Either may be a saddle. This method missed our own marks against measurements. In r²SCAN+rVV10, dimers' binding on metals had a median error of 47% (0.09 eV; always guessing the measured median gives 34%), too strong in 6 of 14, with the right sign in 10 of 11 changes over 0.1 eV. Lone atoms' binding, nearly all on metals, had a median error of 26% (0.53 eV; always guessing the measured median gives 15%), too strong in 21 of 26, with the right sign in 48 of 62 changes over 0.1 eV. Whether the flat cluster of six is the lower gave the observed wetting in 50 of 59 pairs, and wrongly said 'wets' in 9 and 'does not wet' in 0, while guessing that metals alone are wetted gets 50. No nitride, silica or passivated face was among these. The search can miss a form's lowest cluster, and the slab, its mesh or a sheet's cell can be too small. A search of twice the effort from another seed, on 25 random pairs whose surface mostly stays intact, ended over 0.1 eV lower for 8 of 129 structures and as much higher for 1 (by at most 1.2 eV, or 11% of that one's binding against free atoms). It found 6 forms that the first hadn't, and missed 3. With a denser mesh (and a metal one layer thicker) or a wider sheet, the binding per atom of 12 clusters of four against free atoms moved by at most 0.09 eV (2%). Heaped less flat moved by at most 0.11 eV (10% of its mean size), but for one case whose new search missed the lowest heap, by 2.0 eV."], "members": [{"member": "Ag", "note": "Its own record lists doubts.", "r²SCAN+rVV10": -0.15, "PBEsol": -0.19, "rev-vdW-DF2": -0.13, "HSE06+D3(BJ)": -0.08}, {"member": "Al", "note": "Its own record lists doubts.", "r²SCAN+rVV10": 0.62, "PBEsol": 0.54, "rev-vdW-DF2": 0.63, "HSE06+D3(BJ)": 0.72}, {"member": "Bi", "note": "Its flat form's atoms differ in height by 0.9 Å, so that form isn't a level layer. Its own record lists doubts.", "r²SCAN+rVV10": -1.47, "PBEsol": -1.78, "rev-vdW-DF2": -1.58, "HSE06+D3(BJ)": -1.45}, {"member": "Cu", "r²SCAN+rVV10": 0.15, "PBEsol": 0.12, "rev-vdW-DF2": 0.06, "HSE06+D3(BJ)": 0.09}, {"member": "Fe", "note": "Its flat form's atoms differ in height by 1.1 Å, so that form isn't a level layer. Its own record lists doubts.", "r²SCAN+rVV10": -0.78, "PBEsol": -1.13, "rev-vdW-DF2": -0.92, "HSE06+D3(BJ)": -0.24, "r²SCAN+rVV10 in VASP": -0.78}, {"member": "In", "note": "Its own record lists doubts.", "r²SCAN+rVV10": 0.75, "PBEsol": 0.6, "rev-vdW-DF2": 0.68, "HSE06+D3(BJ)": 0.79, "r²SCAN+rVV10 in VASP": 0.75}, {"member": "Ir", "note": "Its own record lists doubts.", "r²SCAN+rVV10": -0.87, "PBEsol": -0.83, "rev-vdW-DF2": -0.65, "HSE06+D3(BJ)": -0.91}, {"member": "Mn", "note": "A reacted structure lies 2.2 eV lower in r²SCAN+rVV10. In PBEsol and rev-vdW-DF2 its lone adatom is another, from a wider search. Its own record lists doubts.", "r²SCAN+rVV10": -0.22, "PBEsol": -0.33, "rev-vdW-DF2": -0.69, "HSE06+D3(BJ)": 0.2, "r²SCAN+rVV10 in VASP": -0.21}, {"member": "Mo", "note": "Its flat form's atoms differ in height by 0.9 Å, so that form isn't a level layer. A reacted structure lies 2.9 eV lower in r²SCAN+rVV10. Its own record lists doubts.", "r²SCAN+rVV10": -0.64, "PBEsol": -0.76, "rev-vdW-DF2": -0.74, "HSE06+D3(BJ)": -0.16}, {"member": "Nb", "note": "A reacted structure lies 4.5 eV lower in r²SCAN+rVV10. Its own record lists doubts.", "r²SCAN+rVV10": -0.81, "PBEsol": -0.75, "rev-vdW-DF2": -0.92, "HSE06+D3(BJ)": -0.73}, {"member": "Ni", "note": "Its own record lists doubts.", "r²SCAN+rVV10": 0.54, "PBEsol": 0.71, "rev-vdW-DF2": 0.45, "HSE06+D3(BJ)": 0.07}, {"member": "Pd", "note": "Its own record lists doubts.", "r²SCAN+rVV10": 0.06, "PBEsol": 0.1, "rev-vdW-DF2": -0.01, "HSE06+D3(BJ)": 0.29}, {"member": "Pt", "note": "Its own record lists doubts.", "r²SCAN+rVV10": -1.42, "PBEsol": -1.34, "rev-vdW-DF2": -1.31, "HSE06+D3(BJ)": -1.37}, {"member": "Re", "note": "A reacted structure lies 0.9 eV lower in r²SCAN+rVV10. Its own record lists doubts.", "r²SCAN+rVV10": -1.6, "PBEsol": -1.67, "rev-vdW-DF2": -1.49, "HSE06+D3(BJ)": -1.58, "r²SCAN+rVV10 in VASP": -1.58}, {"member": "Rh", "note": "Its own record lists doubts.", "r²SCAN+rVV10": -0.42, "PBEsol": 0.05, "rev-vdW-DF2": -0.23, "HSE06+D3(BJ)": -0.23}, {"member": "Ru", "note": "Its own record lists doubts.", "r²SCAN+rVV10": -1.02, "PBEsol": -1.14, "rev-vdW-DF2": -0.98, "HSE06+D3(BJ)": -0.8}, {"member": "Sb", "r²SCAN+rVV10": -1.63, "PBEsol": -1.87, "rev-vdW-DF2": -1.67, "HSE06+D3(BJ)": -1.55}, {"member": "Ta", "note": "A reacted structure lies 5.0 eV lower in r²SCAN+rVV10. Its own record lists doubts.", "r²SCAN+rVV10": -1.41, "PBEsol": -1.24, "rev-vdW-DF2": -1.47, "HSE06+D3(BJ)": -1.44}, {"member": "Ti", "note": "A reacted structure lies 4.0 eV lower in r²SCAN+rVV10. In PBEsol and rev-vdW-DF2 its lone adatom is another, from a wider search. Its own record lists doubts.", "r²SCAN+rVV10": 0.29, "PBEsol": 0.45, "rev-vdW-DF2": 0.19, "HSE06+D3(BJ)": 0.48}, {"member": "W", "note": "Its flat form's atoms differ in height by 0.9 Å, so that form isn't a level layer. A reacted structure lies 4.3 eV lower in r²SCAN+rVV10. Its own record lists doubts.", "r²SCAN+rVV10": -1.21, "PBEsol": -1.23, "rev-vdW-DF2": -1.2, "HSE06+D3(BJ)": -0.88}, {"member": "Zn", "r²SCAN+rVV10": -0.09, "PBEsol": -0.11, "rev-vdW-DF2": -0.03, "HSE06+D3(BJ)": 0.06}], "agreement": {"margin": 0.05, "all methods": {"on_each_member's_sign": {"agree": 17, "disagree": 2, "too_close_to_tell": 2}, "on_each_pair's_order": {"agree": 173, "disagree": 20, "too_close_to_tell": 17}}, "PBEsol against r²SCAN+rVV10": {"on_each_member's_sign": {"agree": 20, "disagree": 0, "too_close_to_tell": 1}, "on_each_pair's_order": {"agree": 194, "disagree": 7, "too_close_to_tell": 9}, "mean_difference": -0.0224, "mean_absolute_difference_as_percent_of_the_mean_size": 17.6, "mean_absolute_difference_in_changes_between_members_as_percent_of_their_mean_size": 22.3}, "rev-vdW-DF2 against r²SCAN+rVV10": {"on_each_member's_sign": {"agree": 19, "disagree": 0, "too_close_to_tell": 2}, "on_each_pair's_order": {"agree": 196, "disagree": 5, "too_close_to_tell": 9}, "mean_difference": -0.0324, "mean_absolute_difference_as_percent_of_the_mean_size": 13.7, "mean_absolute_difference_in_changes_between_members_as_percent_of_their_mean_size": 16.6}, "HSE06+D3(BJ) against r²SCAN+rVV10": {"on_each_member's_sign": {"agree": 19, "disagree": 2}, "on_each_pair's_order": {"agree": 191, "disagree": 9, "too_close_to_tell": 10}, "mean_difference": 0.124, "mean_absolute_difference_as_percent_of_the_mean_size": 23.6, "mean_absolute_difference_in_changes_between_members_as_percent_of_their_mean_size": 25.9}, "r²SCAN+rVV10 in VASP against r²SCAN+rVV10": {"on_each_member's_sign": {"agree": 4, "disagree": 0}, "on_each_pair's_order": {"agree": 6, "disagree": 0}, "mean_difference": 0.0075, "mean_absolute_difference_as_percent_of_the_mean_size": 0.9, "mean_absolute_difference_in_changes_between_members_as_percent_of_their_mean_size": 0.9}}}, {"quantity": "binding per atom, against lone adatoms, in eV", "methods_and_checks": ["Slab DFT in our DFT code, on the lowest flat and heaped clusters that a search with learned potentials and DFT found. Each semilocal method relaxed those, and any hybrid's or VASP's values are single points. A positive binding is a gain. One that breaks or much stretches a bond of the slab counts as reacted, and is used only where no other was found, or where most clusters react. A cluster is heaped if an atom sits on top of others, or stands over 1.2 Å above one and clearly further from the slab, so an upright one counts. Any other is called flat, and can be tilted, puckered or even three-dimensional. Either may be a saddle. This method missed our own marks against measurements. In r²SCAN+rVV10, dimers' binding on metals had a median error of 47% (0.09 eV; always guessing the measured median gives 34%), too strong in 6 of 14, with the right sign in 10 of 11 changes over 0.1 eV. Lone atoms' binding, nearly all on metals, had a median error of 26% (0.53 eV; always guessing the measured median gives 15%), too strong in 21 of 26, with the right sign in 48 of 62 changes over 0.1 eV. Whether the flat cluster of six is the lower gave the observed wetting in 50 of 59 pairs, and wrongly said 'wets' in 9 and 'does not wet' in 0, while guessing that metals alone are wetted gets 50. No nitride, silica or passivated face was among these. The search can miss a form's lowest cluster, and the slab, its mesh or a sheet's cell can be too small. A search of twice the effort from another seed, on 25 random pairs whose surface mostly stays intact, ended over 0.1 eV lower for 8 of 129 structures and as much higher for 1 (by at most 1.2 eV, or 11% of that one's binding against free atoms). It found 6 forms that the first hadn't, and missed 3. With a denser mesh (and a metal one layer thicker) or a wider sheet, the binding per atom of 12 clusters of four against free atoms moved by at most 0.09 eV (2%). Heaped less flat moved by at most 0.11 eV (10% of its mean size), but for one case whose new search missed the lowest heap, by 2.0 eV."], "members": [{"member": "Ag", "note": "Its own record lists doubts.", "r²SCAN+rVV10": 0.86, "PBEsol": 0.88, "rev-vdW-DF2": 0.82, "HSE06+D3(BJ)": 0.78}, {"member": "Al", "note": "Its own record lists doubts.", "r²SCAN+rVV10": 0.65, "PBEsol": 0.67, "rev-vdW-DF2": 0.57, "HSE06+D3(BJ)": 0.51}, {"member": "Au", "r²SCAN+rVV10": 1.28, "PBEsol": 1.34, "rev-vdW-DF2": 1.21, "HSE06+D3(BJ)": 1.2}, {"member": "Bi", "note": "Its flat form's atoms differ in height by 0.9 Å, so that form isn't a level layer. Its own record lists doubts.", "r²SCAN+rVV10": 1.82, "PBEsol": 2.16, "rev-vdW-DF2": 2.01, "HSE06+D3(BJ)": 1.85}, {"member": "Cu", "r²SCAN+rVV10": 0.64, "PBEsol": 0.61, "rev-vdW-DF2": 0.71, "HSE06+D3(BJ)": 0.6}, {"member": "Fe", "note": "Its flat form's atoms differ in height by 1.1 Å, so that form isn't a level layer. Its own record lists doubts.", "r²SCAN+rVV10": 0.69, "PBEsol": 0.75, "rev-vdW-DF2": 0.77, "HSE06+D3(BJ)": 0.63}, {"member": "In", "note": "Its own record lists doubts.", "r²SCAN+rVV10": 0.46, "PBEsol": 0.54, "rev-vdW-DF2": 0.44, "HSE06+D3(BJ)": 0.26}, {"member": "Ir", "note": "Its own record lists doubts.", "r²SCAN+rVV10": 1.31, "PBEsol": 1.28, "rev-vdW-DF2": 1.27, "HSE06+D3(BJ)": 1.2}, {"member": "Mn", "note": "A reacted structure lies 2.2 eV lower in r²SCAN+rVV10. In PBEsol and rev-vdW-DF2 its lone adatom is another, from a wider search. Its own record lists doubts.", "r²SCAN+rVV10": 0.73, "PBEsol": 0.81, "rev-vdW-DF2": 0.88, "HSE06+D3(BJ)": 0.52}, {"member": "Mo", "note": "Its flat form's atoms differ in height by 0.9 Å, so that form isn't a level layer. A reacted structure lies 2.9 eV lower in r²SCAN+rVV10. Its own record lists doubts.", "r²SCAN+rVV10": 1.82, "HSE06+D3(BJ)": 1.46}, {"member": "Nb", "note": "A reacted structure lies 4.5 eV lower in r²SCAN+rVV10. Its own record lists doubts.", "r²SCAN+rVV10": 1.7, "HSE06+D3(BJ)": 1.61}, {"member": "Ni", "note": "Its own record lists doubts.", "r²SCAN+rVV10": 0.1, "PBEsol": 0.11, "rev-vdW-DF2": 0.1, "HSE06+D3(BJ)": 0.08}, {"member": "Pd", "note": "Its own record lists doubts.", "r²SCAN+rVV10": 0.22, "PBEsol": 0.22, "rev-vdW-DF2": 0.21, "HSE06+D3(BJ)": 0.19}, {"member": "Pt", "note": "Its own record lists doubts.", "r²SCAN+rVV10": 0.92, "PBEsol": 0.71, "rev-vdW-DF2": 0.86, "HSE06+D3(BJ)": 0.74}, {"member": "Re", "note": "A reacted structure lies 0.9 eV lower in r²SCAN+rVV10. Its own record lists doubts.", "r²SCAN+rVV10": 2.71, "PBEsol": 2.88, "rev-vdW-DF2": 2.84, "HSE06+D3(BJ)": 2.45}, {"member": "Rh", "note": "Its own record lists doubts.", "r²SCAN+rVV10": 0.69, "PBEsol": 0.68, "rev-vdW-DF2": 0.69, "HSE06+D3(BJ)": 0.56}, {"member": "Ru", "note": "Its own record lists doubts.", "r²SCAN+rVV10": 1.1, "PBEsol": 1.29, "rev-vdW-DF2": 1.27, "HSE06+D3(BJ)": 0.75}, {"member": "Sb", "r²SCAN+rVV10": 2.14}, {"member": "Sn", "note": "Its own record lists doubts.", "r²SCAN+rVV10": 1.33, "PBEsol": 1.47, "rev-vdW-DF2": 1.33, "HSE06+D3(BJ)": 1.31}, {"member": "Ta", "note": "A reacted structure lies 5.0 eV lower in r²SCAN+rVV10. Its own record lists doubts.", "r²SCAN+rVV10": 2.33, "PBEsol": 2.46, "rev-vdW-DF2": 2.38, "HSE06+D3(BJ)": 2.38}, {"member": "Ti", "note": "A reacted structure lies 4.0 eV lower in r²SCAN+rVV10. In PBEsol and rev-vdW-DF2 its lone adatom is another, from a wider search. Its own record lists doubts.", "r²SCAN+rVV10": 1.04, "PBEsol": 1.23, "rev-vdW-DF2": 1.12, "HSE06+D3(BJ)": 0.9}, {"member": "W", "note": "Its flat form's atoms differ in height by 0.9 Å, so that form isn't a level layer. A reacted structure lies 4.3 eV lower in r²SCAN+rVV10. Its own record lists doubts.", "r²SCAN+rVV10": 2.69, "HSE06+D3(BJ)": 2.5}, {"member": "Zn", "r²SCAN+rVV10": 0.32, "PBEsol": 0.34, "rev-vdW-DF2": 0.15, "HSE06+D3(BJ)": 0.08}]}, {"quantity": "energy per atom over the bulk metal, in eV", "methods_and_checks": ["Slab DFT in our DFT code, on the lowest flat and heaped clusters that a search with learned potentials and DFT found. Each semilocal method relaxed those, and any hybrid's or VASP's values are single points. A positive binding is a gain. One that breaks or much stretches a bond of the slab counts as reacted, and is used only where no other was found, or where most clusters react. A cluster is heaped if an atom sits on top of others, or stands over 1.2 Å above one and clearly further from the slab, so an upright one counts. Any other is called flat, and can be tilted, puckered or even three-dimensional. Either may be a saddle. This method missed our own marks against measurements. In r²SCAN+rVV10, dimers' binding on metals had a median error of 47% (0.09 eV; always guessing the measured median gives 34%), too strong in 6 of 14, with the right sign in 10 of 11 changes over 0.1 eV. Lone atoms' binding, nearly all on metals, had a median error of 26% (0.53 eV; always guessing the measured median gives 15%), too strong in 21 of 26, with the right sign in 48 of 62 changes over 0.1 eV. Whether the flat cluster of six is the lower gave the observed wetting in 50 of 59 pairs, and wrongly said 'wets' in 9 and 'does not wet' in 0, while guessing that metals alone are wetted gets 50. No nitride, silica or passivated face was among these. The search can miss a form's lowest cluster, and the slab, its mesh or a sheet's cell can be too small. A search of twice the effort from another seed, on 25 random pairs whose surface mostly stays intact, ended over 0.1 eV lower for 8 of 129 structures and as much higher for 1 (by at most 1.2 eV, or 11% of that one's binding against free atoms). It found 6 forms that the first hadn't, and missed 3. With a denser mesh (and a metal one layer thicker) or a wider sheet, the binding per atom of 12 clusters of four against free atoms moved by at most 0.09 eV (2%). Heaped less flat moved by at most 0.11 eV (10% of its mean size), but for one case whose new search missed the lowest heap, by 2.0 eV."], "members": [{"member": "Ag", "note": "Its own record lists doubts.", "r²SCAN+rVV10": 1.45, "PBEsol": 1.39, "rev-vdW-DF2": 1.24}, {"member": "Al", "note": "Its own record lists doubts.", "r²SCAN+rVV10": 1.56, "PBEsol": 1.49, "rev-vdW-DF2": 1.26}, {"member": "Au", "r²SCAN+rVV10": 1.49, "PBEsol": 1.4, "rev-vdW-DF2": 1.26}, {"member": "Cu", "r²SCAN+rVV10": 1.72, "PBEsol": 1.67, "rev-vdW-DF2": 1.49}, {"member": "Fe", "note": "Its flat form's atoms differ in height by 1.1 Å, so that form isn't a level layer. Its own record lists doubts.", "r²SCAN+rVV10": 2.13, "PBEsol": 2.03, "rev-vdW-DF2": 1.98}, {"member": "Ir", "note": "Its own record lists doubts.", "r²SCAN+rVV10": 3.07, "rev-vdW-DF2": 2.99}, {"member": "Mo", "note": "Its flat form's atoms differ in height by 0.9 Å, so that form isn't a level layer. A reacted structure lies 2.9 eV lower in r²SCAN+rVV10. Its own record lists doubts.", "PBEsol": 2.92, "rev-vdW-DF2": 2.84}, {"member": "Nb", "note": "A reacted structure lies 4.5 eV lower in r²SCAN+rVV10. Its own record lists doubts.", "r²SCAN+rVV10": 2.43, "PBEsol": 2.43, "rev-vdW-DF2": 2.38}, {"member": "Ni", "note": "Its own record lists doubts.", "r²SCAN+rVV10": 1.48, "PBEsol": 1.3, "rev-vdW-DF2": 1.36}, {"member": "Pd", "note": "Its own record lists doubts.", "r²SCAN+rVV10": 1.57, "PBEsol": 1.45, "rev-vdW-DF2": 1.48}, {"member": "Pt", "note": "Its own record lists doubts.", "r²SCAN+rVV10": 2.09, "PBEsol": 2.1, "rev-vdW-DF2": 1.96}, {"member": "Re", "note": "A reacted structure lies 0.9 eV lower in r²SCAN+rVV10. Its own record lists doubts.", "r²SCAN+rVV10": 3.57, "PBEsol": 3.41, "rev-vdW-DF2": 3.38}, {"member": "Rh", "note": "Its own record lists doubts.", "r²SCAN+rVV10": 2.12, "PBEsol": 2.14, "rev-vdW-DF2": 2.15}, {"member": "Ru", "note": "Its own record lists doubts.", "r²SCAN+rVV10": 2.73, "PBEsol": 2.72, "rev-vdW-DF2": 2.7}, {"member": "Ta", "note": "A reacted structure lies 5.0 eV lower in r²SCAN+rVV10. Its own record lists doubts.", "r²SCAN+rVV10": 2.89, "PBEsol": 2.81, "rev-vdW-DF2": 2.74}, {"member": "Ti", "note": "A reacted structure lies 4.0 eV lower in r²SCAN+rVV10. In PBEsol and rev-vdW-DF2 its lone adatom is another, from a wider search. Its own record lists doubts.", "r²SCAN+rVV10": 1.42, "PBEsol": 1.43, "rev-vdW-DF2": 1.43}, {"member": "W", "note": "Its flat form's atoms differ in height by 0.9 Å, so that form isn't a level layer. A reacted structure lies 4.3 eV lower in r²SCAN+rVV10. Its own record lists doubts.", "r²SCAN+rVV10": 3.74, "PBEsol": 3.55, "rev-vdW-DF2": 3.43}, {"member": "Zn", "r²SCAN+rVV10": 1.17, "PBEsol": 1.09, "rev-vdW-DF2": 0.79}]}]}